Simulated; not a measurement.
{"title": "Diffusion of Nb through RhSi, as an interstitial", "series": ["Guests in RhSi, between the sites", "Nb in silicides, between the sites"], "method": "Plane-wave PAW DFT in our DFT code, in a neutral periodic cell of the ideal crystal, of fixed size, at 0 K, with no zero-point energy or spin–orbit coupling. The learned potential PET-OMat-S 1.0 proposed starting structures, and gives none of the values. r²SCAN relaxed them with quicker settings: a 2×2×2 k-mesh, a smearing of 0.2 eV, coarser grids, larger cores for a host's late metals, and plane waves that fade out around 390 eV. r²SCAN's energies are single points at those structures, on a 6×6×5 mesh (interpolated from a coarser one) with that cutoff at 450 eV and a search for lower electronic and magnetic states, and are extrapolated from a smearing of 0.1 eV to none. PBEsol, RPBE and optB86b-vdW gave single points on the coarse mesh, with spin only where r²SCAN has moments and with those structures stretched to each one's own lattice, and take r²SCAN's correction for the mesh.", "search": "The potential found 31 forms and tried 71 paths between them. r²SCAN then made 24 relaxations, screened the saddles that could matter by single points, and made 31 climbing-image elastic bands, from bent starts. No saddle's vibrations were calculated. The search lets the guest push out a host atom that stays near, but adds no other defect to the ideal crystal. This is diffusion through the perfect lattice, while in a real film grain boundaries are often much faster.", "definitions": "The migration barrier is the highest saddle of the lowest path found on which the guest can travel without end, over the defect's lowest form. The highest saddle over the guest's own element is the solution energy plus the barrier. The guest comes from body-centred cubic Nb. A relaxation volume is by how much the defect would swell the crystal at a fixed shape (which the bulk modulus also assumes), and directions are on the conventional cell's three axes.", "known_errors": "Interstitials' barriers in compounds haven't been checked against measurements. In tests, a final mesh 1.6 times as dense moved 9 barriers by 0.01 eV on average (0.4% of their size, and 0.03 eV at most), and 21 vacancies' formation energies by 0.03 eV on average (1.4% of their size, and 0.13 eV at most). Cells of twice the size moved 14 barriers by 0.09 eV on average (3.0% of their size, and 0.39 eV at most), and 12 vacancies' formation energies by 0.07 eV on average (2.3% of their size, and 0.29 eV at most). VASP in our DFT code's place moved 7 barriers by 0.01 eV on average (0.3% of their size, and 0.02 eV at most), and 4 vacancies' formation energies by 0.01 eV on average (0.3% of their size, and 0.02 eV at most). The search can miss a lower path or form. Of 53 routes that a test searched again, twice as hard and with other potentials, 4 ended with a saddle or a resting form over 0.1 eV lower, and 2 with one that much higher, by up to 23% of the barrier. ", "host": {"name": "RhSi", "structure": "MnP type", "space_group": "Pnma (62)", "r²SCAN lattice constants, Å": [5.545, 3.092, 6.376], "r²SCAN bulk modulus, GPa": 218, "supercell": "96 sites, at least 11.26 Å from their images", "formation energy, eV per atom": {"r²SCAN": -0.85, "PBEsol": -0.88, "RPBE": -0.79, "optB86b-vdW": -0.78}, "r²SCAN mean Bader charges, e": {"Rh": -0.81, "Si": 0.81}, "r²SCAN chemical potentials, in eV from the pure elements'": {"Rh-rich": {"Rh": 0.0, "Si": -1.69}, "Si-rich": {"Rh": -1.69, "Si": 0.0}}}, "values": {"migration barrier, eV": {"r²SCAN": 1.17, "PBEsol": 1.33, "RPBE": 1.15, "optB86b-vdW": 1.22}, "solution energy, eV": {"r²SCAN": 3.75, "PBEsol": 3.85, "RPBE": 3.44, "optB86b-vdW": 3.52}, "highest saddle over the guest's own element, eV": {"r²SCAN": 4.92, "PBEsol": 5.18, "RPBE": 4.59, "optB86b-vdW": 4.74}, "directions": "That barrier is for travel along [0 1 0] or any equivalent.", "migration barrier in all three dimensions, eV": {"r²SCAN": 1.57, "PBEsol": 1.81, "RPBE": 1.56, "optB86b-vdW": 1.76}, "with the guest never resting on a host atom's site": {"lowest such form over the lowest of all, eV": {"r²SCAN": 0.52, "PBEsol": 0.77, "RPBE": 0.62, "optB86b-vdW": 0.7}, "migration barrier from that form, eV": {"r²SCAN": 0.65, "PBEsol": 0.57, "RPBE": 0.53, "optB86b-vdW": 0.52}}, "agreement": "r²SCAN, PBEsol, RPBE and optB86b-vdW put the migration barrier from 1.15 to 1.33 eV, a spread of 15% of r²SCAN's value."}, "rates": {"about": "Each is log₁₀ of a rate in s⁻¹, as ν exp(−E/kT) with that functional's energy. ν is 2.6 THz, the frequency in a sine-shaped well of the limiting hop's r²SCAN height, length and mass. That leaves out the entropy and the number of equivalent hops, which can add two or more decades, and an error of 0.1 eV is 0.75 decades at 400 °C.", "one interstitial's passages over the highest saddle": {"100 °C": {"r²SCAN": -3.4, "PBEsol": -5.6, "RPBE": -3.1, "optB86b-vdW": -4.1}, "400 °C": {"r²SCAN": 3.6, "PBEsol": 2.4, "RPBE": 3.8, "optB86b-vdW": 3.3}, "800 °C": {"r²SCAN": 6.9, "PBEsol": 6.2, "RPBE": 7.0, "optB86b-vdW": 6.7}}}, "the lowest form, in r²SCAN": {"form": "The guest is on a site of Rh, 0.27 Å from its centre. Empty or shared site: Si (2.3 Å from the guest). An atom of Rh (2.5 Å from the guest) lies off the sites, 2.24 Å from an atom of Si. An atom of Si (2.8 Å from the guest) lies off the sites, 2.23 Å from an atom of Rh.", "guest's nearest atoms' distances, Å": {"Rh": [2.45, 2.84, 2.86, 2.89, 2.97, 3.18], "Si": [2.53, 2.59, 2.61, 2.66, 2.74, 2.85]}, "guest's Bader charge, e": 1.22, "guest's Bader volume, Å³": 13.0, "guest's moment, μB": 0.0, "relaxation volume, Å³": 26.3, "atoms around the guest (x y z from it, Å)": "Rh -1.74 1.60 -0.65; Si -1.01 -1.42 1.83; Si 1.95 -1.47 -0.86; Si 0.99 0.21 2.40; Si -1.07 1.73 1.70; Si 1.84 1.85 -0.83; Rh 2.75 0.22 0.66; Si -1.58 0.17 -2.36; Rh 0.06 -1.52 -2.43; Rh 0.08 -2.88 0.17; Rh -2.81 -0.10 0.97; Rh 0.10 1.93 -2.52; Rh 0.10 3.40 0.18"}, "the highest saddle, in r²SCAN": {"on a hop in which": "the guest moves 1.4 Å, an atom of Si moves 1.35 Å and an atom of Si moves 1.09 Å", "guest's nearest atoms' distances, Å": {"Si": [2.35, 2.37, 2.66, 2.68], "Rh": [2.42, 2.48, 2.99, 3.03, 3.04]}, "guest's Bader charge, e": 1.0, "guest's Bader volume, Å³": 13.3, "guest's moment, μB": 0.0, "relaxation volume, Å³": 26.9, "atoms around the guest (x y z from it, Å)": "Si 1.86 0.98 1.05; Si -1.60 -0.78 -1.56; Rh 0.10 -0.96 2.22; Rh 0.04 1.09 -2.23; Si 1.11 -2.39 0.35; Si -0.91 2.49 -0.38; Rh -2.65 -0.70 1.19; Rh 0.06 -2.37 -1.88; Rh 0.15 2.40 1.85; Rh 2.82 0.83 -1.22; Rh -2.70 1.10 -1.31; Rh 2.85 -0.98 1.30; Si -1.59 0.75 2.78; Si 1.78 -0.64 -2.80"}, "path": {"about": "Energies here are r²SCAN's with the quicker settings, over form A, which is the lowest with the final ones. These hops can be repeated without end, and each round advances the guest by 1.55 Å along [0 1 0] on average.", "forms": {"A": {"energy, eV": 0.0, "form": "The guest is on a site of Rh, 0.27 Å from its centre. Empty or shared site: Si (2.3 Å from the guest). An atom of Rh (2.5 Å from the guest) lies off the sites, 2.24 Å from an atom of Si. An atom of Si (2.8 Å from the guest) lies off the sites, 2.23 Å from an atom of Rh."}, "B": {"energy, eV": 0.62, "form": "The guest lies off the sites, 1.22 Å from the nearest. Empty or shared site: Si (1.2 Å from the guest). An atom of Si (2.5 Å from the guest) lies off the sites, 2.24 Å from an atom of Rh."}, "C": {"energy, eV": 0.79, "form": "The guest lies off the sites, 0.74 Å from the nearest. Empty or shared site: Si (0.7 Å from the guest). An atom of Si (2.6 Å from the guest) lies off the sites, 2.31 Å from an atom of Rh."}, "D": {"energy, eV": 1.11, "form": "The guest lies off the sites, 1.33 Å from the nearest. Empty or shared sites: Si (1.3 Å from the guest), Si (1.3 Å from the guest). An atom of Si (2.3 Å from the guest) lies off the sites, 2.14 Å from an atom of Rh. An atom of Si (2.3 Å from the guest) lies off the sites, 2.14 Å from an atom of Rh."}}, "hops": [{"from": "B", "to": "C", "in which": "the guest moves 0.99 Å", "top, eV": 0.82}, {"from": "C", "to": "D", "in which": "the guest moves 1.4 Å, an atom of Si moves 1.35 Å and an atom of Si moves 1.09 Å", "top, eV": 1.17}, {"from": "D", "to": "C", "in which": "the guest moves 1.4 Å, an atom of Si moves 1.35 Å and an atom of Si moves 1.09 Å", "top, eV": 1.17}, {"from": "C", "to": "B", "in which": "the guest moves 0.99 Å", "top, eV": 0.82}, {"from": "B", "to": "B", "in which": "the guest moves 1.75 Å", "top, eV": 0.83}]}, "run_times": ["r²SCAN relaxation of the perfect supercell, in our DFT code (96 atoms): 36 s on 16 vCPUs (AMD EPYC).", "r²SCAN single points at the full cutoff, on the fine mesh with a search for lower electronic states, and on the coarse mesh, in our DFT code, 8 runs (96 to 97 atoms): 26 to 65 s each on one H100.", "single points in PBEsol, RPBE, optB86b-vdW, in our DFT code, 2 runs (96 to 97 atoms): 8 to 44 s each on one H100.", "relaxations of a reference crystal or molecule in each functional, in our DFT code, 8 runs (1 to 8 atoms): 4 to 69 s each on 8 vCPUs (AMD EPYC).", "a search for forms and paths with the learned potential PET-OMat-S 1.0, which only proposes structures, 2 runs (97 atoms): 618 to 1,061 s each on 8 vCPUs (AMD EPYC, Intel Xeon).", "a stretch of the search for the lowest path, which is many r²SCAN relaxations and elastic bands, in our DFT code (97 atoms): 614 s on one H100."]}